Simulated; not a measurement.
{"series": "The 180° wall on (010), with the tetragonal pattern kept and the polar layers in register, moving so that each oxygen stays within its own tetrahedron of cations, in HfO₂, with Si in place of Hf, neutral, at (0, 0, 0) of the non-polar parent's cell", "what_changes": "the biaxial strain", "about": "These values are gathered from the members' own records, and the series may have further members that aren't given here. A pair of members is compared in the methods that have both. The methods disagree on it if two put it in opposite orders, each by more than any stated margin, and it's otherwise too close to tell if one is within that margin. Signs are counted likewise. A percentage is null where the mean size is within the margin. Agreement between methods doesn't show that they're right.", "quantities": [{"quantity": "the defect's binding energy to the wall, in eV", "methods_and_checks": ["Plane-wave PAW DFT at 0 K in the DFT code. The structures are r²SCAN+rVV10's, and the other methods are single points on those, scaled to their own lattices. No measured binding energy was found. In cells of 1.5 to 2.25 times the area, those of 54 cases in wurtzites changed on average by 7% of their mean size (one more took another form), three in PbTiO₃ by 27% and nine in HfO₂ by 23%."], "members": [{"member": "−2%", "note": "At 2 of its places the flat wall was no minimum, and all or part of it moved with no barrier. At its lowest place the wall is partway through a step. Holding it there costs more for a larger area, so the binding depends on the defects' spacing.", "r²SCAN+rVV10": 0.714, "r²SCAN": 0.705, "PBEsol": 0.64, "LDA": 0.721, "HSE06": 0.742}, {"member": "−1%", "note": "At 2 of its places the flat wall was no minimum, and all or part of it moved with no barrier. At its lowest place the wall is partway through a step. Holding it there costs more for a larger area, so the binding depends on the defects' spacing.", "r²SCAN+rVV10": 0.795, "r²SCAN": 0.795, "PBEsol": 0.704, "LDA": 0.764, "HSE06": 0.818}, {"member": "0%", "note": "From 2 of its places all or part of the flat wall leant or moved, as it relaxed or in the search for lower forms. At its lowest place the wall is partway through a step. Holding it there costs more for a larger area, so the binding depends on the defects' spacing.", "r²SCAN+rVV10": 0.941, "r²SCAN": 0.898, "PBEsol": 0.774, "LDA": 0.857, "HSE06": 0.875}, {"member": "+1%", "note": "From 2 of its places all or part of the flat wall leant or moved, as it relaxed or in the search for lower forms. At its lowest place the wall is partway through a step. Holding it there costs more for a larger area, so the binding depends on the defects' spacing.", "r²SCAN+rVV10": 0.905, "r²SCAN": 0.88, "PBEsol": 0.781, "LDA": 0.818, "HSE06": 0.865}], "agreement": {"margin": 0.02, "all methods": {"on_each_member's_sign": {"agree": 4, "disagree": 0}, "on_each_pair's_order": {"agree": 5, "disagree": 0, "too_close_to_tell": 1}}, "r²SCAN against r²SCAN+rVV10": {"on_each_member's_sign": {"agree": 4, "disagree": 0}, "on_each_pair's_order": {"agree": 5, "disagree": 0, "too_close_to_tell": 1}, "mean_difference": -0.0192, "mean_absolute_difference_as_percent_of_the_mean_size": 2.3, "mean_absolute_difference_in_changes_between_members_as_percent_of_their_mean_size": 18.3}, "PBEsol against r²SCAN+rVV10": {"on_each_member's_sign": {"agree": 4, "disagree": 0}, "on_each_pair's_order": {"agree": 5, "disagree": 0, "too_close_to_tell": 1}, "mean_difference": -0.114, "mean_absolute_difference_as_percent_of_the_mean_size": 13.6, "mean_absolute_difference_in_changes_between_members_as_percent_of_their_mean_size": 39.4}, "LDA against r²SCAN+rVV10": {"on_each_member's_sign": {"agree": 4, "disagree": 0}, "on_each_pair's_order": {"agree": 6, "disagree": 0}, "mean_difference": -0.0488, "mean_absolute_difference_as_percent_of_the_mean_size": 6.2, "mean_absolute_difference_in_changes_between_members_as_percent_of_their_mean_size": 42.4}, "HSE06 against r²SCAN+rVV10": {"on_each_member's_sign": {"agree": 4, "disagree": 0}, "on_each_pair's_order": {"agree": 5, "disagree": 0, "too_close_to_tell": 1}, "mean_difference": -0.0138, "mean_absolute_difference_as_percent_of_the_mean_size": 4.7, "mean_absolute_difference_in_changes_between_members_as_percent_of_their_mean_size": 43.6}}}, {"quantity": "the highest climb to pass the defect, in the harder direction, less the clean wall's barrier, in eV", "methods_and_checks": ["Plane-wave PAW DFT at 0 K in the DFT code. The structures are r²SCAN+rVV10's, and the other methods are single points on those, scaled to their own lattices. These barriers are for a periodic cell, and none has been checked against a measurement. In AlN eight defects' effects on one changed by 100% of their mean size, on average, in a cell of twice the area."], "members": [{"member": "−2%", "note": "At 2 of its places the flat wall was no minimum, and all or part of it moved with no barrier. At its lowest place the wall is partway through a step. Holding it there costs more for a larger area, so the binding depends on the defects' spacing. Band 1 has a well on its way. Between its images the highest climbs, upwards and downwards, are 0.16 and 0.83 eV in r²SCAN+rVV10, while the other values count only its top and its ends. The LDA's value may leave out a well halfway through the step.", "r²SCAN+rVV10": 0.715, "r²SCAN": 0.706, "PBEsol": 0.641, "LDA": 0.722, "HSE06": 0.743}, {"member": "−1%", "note": "At 2 of its places the flat wall was no minimum, and all or part of it moved with no barrier. At its lowest place the wall is partway through a step. Holding it there costs more for a larger area, so the binding depends on the defects' spacing. The LDA's value may leave out a well halfway through the step.", "r²SCAN+rVV10": 0.853, "r²SCAN": 0.81, "PBEsol": 0.705, "LDA": 0.805, "HSE06": 0.818}, {"member": "0%", "note": "From 2 of its places all or part of the flat wall leant or moved, as it relaxed or in the search for lower forms. At its lowest place the wall is partway through a step. Holding it there costs more for a larger area, so the binding depends on the defects' spacing. The LDA's value may leave out a well halfway through the step.", "r²SCAN+rVV10": 0.942, "r²SCAN": 0.898, "PBEsol": 0.775, "LDA": 0.859, "HSE06": 0.875}, {"member": "+1%", "note": "From 2 of its places all or part of the flat wall leant or moved, as it relaxed or in the search for lower forms. At its lowest place the wall is partway through a step. Holding it there costs more for a larger area, so the binding depends on the defects' spacing. The LDA's value may leave out a well halfway through the step.", "r²SCAN+rVV10": 0.905, "r²SCAN": 0.88, "PBEsol": 0.782, "LDA": 0.818, "HSE06": 0.865}], "agreement": {"margin": 0.02, "all methods": {"on_each_member's_sign": {"agree": 4, "disagree": 0}, "on_each_pair's_order": {"agree": 4, "disagree": 0, "too_close_to_tell": 2}}, "r²SCAN against r²SCAN+rVV10": {"on_each_member's_sign": {"agree": 4, "disagree": 0}, "on_each_pair's_order": {"agree": 5, "disagree": 0, "too_close_to_tell": 1}, "mean_difference": -0.0302, "mean_absolute_difference_as_percent_of_the_mean_size": 3.5, "mean_absolute_difference_in_changes_between_members_as_percent_of_their_mean_size": 16.8}, "PBEsol against r²SCAN+rVV10": {"on_each_member's_sign": {"agree": 4, "disagree": 0}, "on_each_pair's_order": {"agree": 5, "disagree": 0, "too_close_to_tell": 1}, "mean_difference": -0.128, "mean_absolute_difference_as_percent_of_the_mean_size": 15.0, "mean_absolute_difference_in_changes_between_members_as_percent_of_their_mean_size": 41.5}, "LDA against r²SCAN+rVV10": {"on_each_member's_sign": {"agree": 4, "disagree": 0}, "on_each_pair's_order": {"agree": 5, "disagree": 0, "too_close_to_tell": 1}, "mean_difference": -0.0527, "mean_absolute_difference_as_percent_of_the_mean_size": 6.6, "mean_absolute_difference_in_changes_between_members_as_percent_of_their_mean_size": 43.2}, "HSE06 against r²SCAN+rVV10": {"on_each_member's_sign": {"agree": 4, "disagree": 0}, "on_each_pair's_order": {"agree": 5, "disagree": 0, "too_close_to_tell": 1}, "mean_difference": -0.0285, "mean_absolute_difference_as_percent_of_the_mean_size": 5.0, "mean_absolute_difference_in_changes_between_members_as_percent_of_their_mean_size": 39.6}}}]}